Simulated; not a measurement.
{"series": "Wet etching by HF₂⁻ with NH₄⁺, with 3 further water molecules: M(OH) with three M′H₃ groups, one of which leaves", "what_changes": "the elements M and M′", "about": "These values are gathered from the members' own records, and the series may have further members that aren't given here. A pair of members is compared in the methods that have both. The methods disagree on it if two put it in opposite orders, each by more than any stated margin, and it's otherwise too close to tell if one is within that margin. Signs are counted likewise. A percentage is null where the mean size is within the margin. Agreement between methods doesn't show that they're right.", "quantities": [{"quantity": "the free-energy barrier at 25 °C, in kJ/mol, as the largest rise from the separate reactants, their complex or an intermediate", "methods_and_checks": ["Each cluster is a free molecule, whose name gives the bond that breaks after a dash, or as atoms 1 and 2 of its SMILES, and one step's rate isn't a film's etch rate. The functionals' values are def2-TZVPD single points by PySCF 2.15.1, in SMD water unless another continuum is named, on B3LYP-D4's structures, which a learned potential proposed, and with B3LYP-D4's vibrations. Any CCSD(T) is Psi4 1.11's DLPNO, with MP2's correction to the basis limit and ωB97M-V's solvation. The separate reactants are the cluster alone, and the etchant with its waters, each at 1 mol/L but for water, which is pure. Every method's barrier is along the path whose top is the lowest found by ωB97M-V, though it may start from a minimum beside that path, and every method's highest free energy is on that same path, which needn't be the lowest by the other methods. These calculations missed their check against measurements. ωB97M-V's barriers are 13 kJ/mol (17%) off on average for molecules in water, and order 49 of 53 clearly different pairs rightly, but its differences are about as far off as the measured ones are large. Against films' etch rates it's 27 kJ/mol (30%) off for Si, Ge and their compounds, and 44 (54%) too low for metals' oxides. It orders only 24 of 35 clear pairs of films rightly, and wrongly makes nitride faster than silica in dilute HF, and Ge slower than Si in H₂O₂.", "The etchant's parts start together, and the cost of bringing them together from a dilute bath is left out."], "members": [{"member": "Si(SiH₃)₂(OH)–SiH₃", "note": "Associative. Its zero leaves out the coming together of HF₂⁻ and NH₄⁺ from a dilute bath, whose free energy is +11 kJ/mol by ωB97M-V at 1 mol/L, from three waters round each.", "ωB97M-V": 87.5, "PBE0-D3(BJ)": 91.2, "LC-ωPBE-D3(BJ)": 105.4, "ωB97M-V in C-PCM": 89.2}, {"member": "Si(GeH₃)₂(OH)–GeH₃", "note": "Associative. Its zero leaves out the coming together of HF₂⁻ and NH₄⁺ from a dilute bath, whose free energy is +11 kJ/mol by ωB97M-V at 1 mol/L, from three waters round each.", "ωB97M-V": 59.5, "PBE0-D3(BJ)": 66.9, "r²SCAN-D4": 63.3, "LC-ωPBE-D3(BJ)": 83.4, "ωB97M-V in C-PCM": 65.2}, {"member": "Ge(SiH₃)₂(OH)–SiH₃", "note": "Direct. Its zero leaves out the coming together of HF₂⁻ and NH₄⁺ from a dilute bath, whose free energy is +11 kJ/mol by ωB97M-V at 1 mol/L, from three waters round each.", "ωB97M-V": 154.7, "PBE0-D3(BJ)": 154.2, "r²SCAN-D4": 151.9, "LC-ωPBE-D3(BJ)": 170.8, "ωB97M-V in C-PCM": 156.9}, {"member": "Ge(GeH₃)₂(OH)–GeH₃", "note": "Direct. Its zero leaves out the coming together of HF₂⁻ and NH₄⁺ from a dilute bath, whose free energy is +11 kJ/mol by ωB97M-V at 1 mol/L, from three waters round each.", "ωB97M-V": 128.1, "PBE0-D3(BJ)": 130.2, "r²SCAN-D4": 126.1, "LC-ωPBE-D3(BJ)": 147.1, "ωB97M-V in C-PCM": 140.8}]}, {"quantity": "the path's highest free energy above the separate reactants at 25 °C, in kJ/mol", "methods_and_checks": ["Each cluster is a free molecule, whose name gives the bond that breaks after a dash, or as atoms 1 and 2 of its SMILES, and one step's rate isn't a film's etch rate. The functionals' values are def2-TZVPD single points by PySCF 2.15.1, in SMD water unless another continuum is named, on B3LYP-D4's structures, which a learned potential proposed, and with B3LYP-D4's vibrations. Any CCSD(T) is Psi4 1.11's DLPNO, with MP2's correction to the basis limit and ωB97M-V's solvation. The separate reactants are the cluster alone, and the etchant with its waters, each at 1 mol/L but for water, which is pure. Every method's barrier is along the path whose top is the lowest found by ωB97M-V, though it may start from a minimum beside that path, and every method's highest free energy is on that same path, which needn't be the lowest by the other methods. These calculations missed their check against measurements. ωB97M-V's barriers are 13 kJ/mol (17%) off on average for molecules in water, and order 49 of 53 clearly different pairs rightly, but its differences are about as far off as the measured ones are large. Against films' etch rates it's 27 kJ/mol (30%) off for Si, Ge and their compounds, and 44 (54%) too low for metals' oxides. It orders only 24 of 35 clear pairs of films rightly, and wrongly makes nitride faster than silica in dilute HF, and Ge slower than Si in H₂O₂.", "The etchant's parts start together, and the cost of bringing them together from a dilute bath is left out."], "members": [{"member": "Si(SiH₃)₂(OH)–SiH₃", "ωB97M-V": 87.5, "PBE0-D3(BJ)": 91.2, "LC-ωPBE-D3(BJ)": 105.4, "ωB97M-V in C-PCM": 89.2}, {"member": "Si(GeH₃)₂(OH)–GeH₃", "ωB97M-V": 59.5, "PBE0-D3(BJ)": 66.9, "r²SCAN-D4": 63.3, "LC-ωPBE-D3(BJ)": 83.4, "ωB97M-V in C-PCM": 65.2}, {"member": "Ge(SiH₃)₂(OH)–SiH₃", "ωB97M-V": 154.7, "PBE0-D3(BJ)": 154.2, "r²SCAN-D4": 151.9, "LC-ωPBE-D3(BJ)": 170.8, "ωB97M-V in C-PCM": 156.9}, {"member": "Ge(GeH₃)₂(OH)–GeH₃", "ωB97M-V": 128.1, "PBE0-D3(BJ)": 130.2, "r²SCAN-D4": 126.1, "LC-ωPBE-D3(BJ)": 147.1, "ωB97M-V in C-PCM": 140.8}]}]}